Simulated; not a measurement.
{"reaction": "Si(CH3)3(OCH3) + cyclo[OSiH2OSiH2OSiH2] → Si(CH3)3(OSiH2OSiH2OSiH2OCH3)", "site": "cyclo[OSiH2OSiH2OSiH2] stands for a siloxane ring of three Si. The surface is silica.", "what": "Exchange, which opens the ring. It breaks Si–O and Si–O, and makes Si–O and Si–O.", "about": "In area-selective deposition, unwanted growth often starts at a few sites or flaws of the surface that should stay bare. This is one first reaction at such a site, of a precursor, a fragment of one, an inhibitor, a co-reactant or a by-product. The second reactant is a small molecule that stands for one site of a surface, and its other groups only cap the bonds that would go on into the solid. It's free in the gas, so it lacks the solid's stiffness, crowding and neighbouring sites, and a cap that bends round and binds can set a value or a trend. Each molecule is taken as a monomer, though some dimerise, as many of Al's do. The entropies and rates are those of two free molecules, so they don't give a chance of sticking to a surface. The reaction was listed by rule, so the same pair may react faster in another way, and its molecules may never have been made. A complex may be held by a cap, and needn't be the lowest. Formulas show which atoms were joined at the start, and no multiple bonds.", "method": {"program": "PySCF 2.15.1, in Gaussian basis sets with density fitting. Elements beyond Kr have scalar-relativistic core potentials, and lighter ones no relativity.", "search": "The learned potential OrbMol-v2 searched each molecule's shapes, conformers and spins. It sought the path from random guesses with the bonds half made, and by drawing the free molecules together, and followed each saddle down on both sides. Isomers of one complex are taken to interconvert freely.", "structures": "The lowest few forms of each molecule and the lowest path's saddles were relaxed in ωB97X-D3(BJ), in def2-TZVP with def2-SVP on C and H. So were that path's intermediates, and the reactants' complex and the deepest one where the potential binds them by over 34 kJ/mol, in one whole spin. That functional also gave the harmonic vibrations (by finite differences), the dipoles, the Mayer bond orders and the Hirshfeld charges, whose free atoms are spherical, spin-restricted Hartree–Fock ones.", "energies": "Single points on those structures in def2-TZVPD, with no counterpoise correction. ωB97M-V is the main method, and each molecule has the spin that is lowest in it. Open shells are unrestricted, and so is a singlet saddle, pair's complex or molecule with a partly filled d shell, where ωB97X-D3(BJ) finds that lower. Those states were tested for stability only in that functional, from which the others start. The d⁰ molecules of Cr, Ru and Os were tested too, unless a doubt says otherwise, but are taken as open shells only where all four functionals prefer that by 8 kJ/mol or more, since exact exchange favours it. Other singlet molecules are restricted and untested. r²SCAN has no exact exchange, and usually puts barriers too low. Spin–orbit coupling is left out, but for the levels of free O, OH and halogen atoms, which are from separate first-order PBE0 runs in our DFT code.", "thermal_terms": "Ideal gases at 1 bar, of rigid rotors with unscaled harmonic vibrations, each in one conformer. The entropy of modes under about 100 cm⁻¹ is damped by Grimme's formula. All the methods share these terms.", "rates": "Transition-state theory from the free reactants over each saddle, with Eckart's tunnelling. That is in series with their meeting, as hard spheres 5 Å across, and with the products' parting, by detailed balance with such a meeting (or for a single product, with its falling apart at kT/h). They're forward rates, in the limit of high pressure, with any complex in a steady state. An error of 10 kJ/mol changes one eightfold at 300 °C. The shared entropies' error can be tenfold too, and isn't in the spread."}, "known_errors": ["Against measurements on small molecules, ωB97M-V missed three of our five marks. Its reaction enthalpies are off by 7 kJ/mol on average (8%) in 27 cases with no transition metal, which passed, and by 20 (24%) in 14 with one, which missed. Its 16 rates of abstraction are off threefold on average, which passed. Its 12 other rates are off twentyfold, and their changes between like cases by 106%, which missed. The worst are its only two of transition metals: Ti(NMe2)4 with NH3 is ten million times too slow, for no known reason, and Fe(CO)4 with H2, which changes spin, 20,000 times too fast. Its 20 activation energies are off by 7 kJ/mol (42%), which missed. In that order CCSD(T), which lacks that Ti case, is off by 6%, 16%, elevenfold, eightfold and 21%. Four more cases have no calculated rate. Nearly all the rates are of silanes and germanes, and none is of Mo, W, Ru, Rh or Ir, nor of an exchange between centres, a silylation, an addition to an oxo or a transfer of O.", "In 47 random cases with a rate, most of them small, a separate search from other random starts gave one over ten times higher in 1 (2%), by 300,000 times, and over ten times lower in 2.", "DFT refines only the potential's lowest saddle for a stage, unless that fails. ", "No site's model was checked against a measurement on a surface. So a small difference between two sites may be chance."], "molecules": {"Si(CH3)3(OCH3)": {"spin": "singlet", "reacting_bonds": ["Si–O 1.66 Å, order 1.12"], "charges_e": ["Si +0.43"], "dipole_D": 1.14, "symmetry_number": 1}, "cyclo[OSiH2OSiH2OSiH2]": {"spin": "singlet", "reacting_bonds": ["Si–O 1.64 Å, order 1.11"], "charges_e": ["Si +0.51"], "dipole_D": 0.0, "symmetry_number": 6}, "Si(CH3)3(OSiH2OSiH2OSiH2OCH3)": {"spin": "singlet", "reacting_bonds": ["Si–O 1.66 Å, order 1.02", "Si–O 1.63 Å, order 1.19"], "charges_e": ["Si +0.45", "Si +0.47"], "dipole_D": 0.9, "symmetry_number": 1}}, "the_parted_bond_in_the_product": "Si–O 3.71 Å, order 0.00", "reaction_enthalpy_at_298_K_kJ_mol": {"ωB97M-V": -43.4, "PW6B95-D3(BJ)": -44.5, "PBE0-D3(BJ)": -45.3, "r²SCAN-D4": -43.7, "range": "1.9 kJ/mol, 4% of their mean size", "signs": "agree"}, "of_which_zero_point_kJ_mol": 3.3, "reaction_entropy_at_298_K_J_mol_K": -151.0, "ωB97M-V_reaction_free_energy_at_1_bar_kJ_mol": {"100 °C": 14.3, "200 °C": 31.1, "300 °C": 48.0, "400 °C": 64.9}, "paths": [{"whole_spin": "singlet", "tries": 128, "path": "The lowest found. A lower one may exist.", "stages": [{"saddle_between": "the reactants' complex and the product, by descents in DFT", "imaginary_mode_cm-1": "120i", "enthalpy_over_the_free_reactants_at_298_K_kJ_mol": {"ωB97M-V": 90.6, "PW6B95-D3(BJ)": 87.6, "PBE0-D3(BJ)": 91.1, "r²SCAN-D4": 94.4, "range": "6.8 kJ/mol, 7% of their mean size", "signs": "agree"}, "of_which_zero_point_kJ_mol": 9.8, "entropy_at_298_K_J_mol_K": -204.3, "parting": ["Si–O 1.98 Å, order 0.48", "Si–O 1.96 Å, order 0.54"], "forming": ["Si–O 1.86 Å, order 0.63", "Si–O 1.75 Å, order 0.80"], "charge_on_the_first_reactants_atoms_e": 0.13, "structure_Å": "C 0.00 0.00 0.00; H -0.44 -0.20 -0.99; H 1.00 0.44 -0.12; H 0.08 -0.94 0.57; O -0.83 0.91 0.73; Si -1.07 2.83 0.36; C -0.68 2.46 -1.47; H -1.45 1.84 -1.95; H 0.30 1.99 -1.65; H -0.67 3.42 -2.00; C 0.48 3.64 1.03; H 0.94 4.28 0.27; H 1.21 2.87 1.32; H 0.28 4.25 1.92; C -2.51 4.02 0.00; H -2.29 4.66 -0.86; H -2.78 4.68 0.84; H -3.41 3.43 -0.25; O -1.84 2.40 1.99; Si -1.62 0.47 2.22; H -1.32 -0.99 2.04; H -3.11 0.43 2.32; O -0.80 0.69 3.64; Si -0.93 1.71 4.91; H 0.35 2.42 5.09; H -1.31 0.96 6.13; O -2.13 2.79 4.58; Si -2.55 3.39 3.12; H -2.02 4.76 2.98; H -4.02 3.36 2.98"}]}], "rates": {"°C": [100, 200, 300, 400], "log10_rate_constant_cm3_per_molecule_and_s": {"ωB97M-V": [-29.8, -26.9, -25.0, -23.6], "PW6B95-D3(BJ)": [-29.4, -26.6, -24.7, -23.4], "PBE0-D3(BJ)": [-29.8, -27.0, -25.0, -23.7], "r²SCAN-D4": [-30.3, -27.3, -25.4, -23.9], "range": [0.9, 0.7, 0.7, 0.5]}, "ωB97M-V_log10_chance_per_collision": [-20.2, -17.4, -15.6, -14.2], "ωB97M-V_limited_at_300_°C_by": "a saddle", "ωB97M-V_tunnelling_factor_at_the_highest_saddle": [1.0, 1.0, 1.0, 1.0]}, "run_times": ["search over shapes, conformers and spins, with the learned potential OrbMol-v2, 2 runs (12 to 18 atoms): 23 to 51 s each on 4 vCPUs (AMD EPYC, Intel Xeon).", "ωB97X-D3(BJ) relaxations and vibrations, and single points in four functionals, in PySCF, 2 runs (12 to 18 atoms): 376 to 464 s each on 8 vCPUs (AMD EPYC).", "search over shapes, conformers and spins, with the learned potential OrbMol-v2 (30 atoms): 163 s on 16 vCPUs (Intel Xeon).", "ωB97X-D3(BJ) relaxations and vibrations, and single points in four functionals, in PySCF (30 atoms): 4,314 s on 16 vCPUs (AMD EPYC).", "search for a reaction's path, with the learned potential OrbMol-v2, 2 runs (30 atoms): 779 to 1,679 s each on 16 vCPUs (AMD EPYC, Intel Xeon).", "ωB97X-D3(BJ) saddle search and vibrations, and single points in four functionals, in PySCF (30 atoms): 12,505 s on 16 vCPUs (AMD EPYC)."]}